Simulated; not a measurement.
{"formula": "VSe4", "space_group": "C2/c", "property": "phonon spectrum", "method": {"name": "harmonic phonons by finite displacements in r²SCAN+rVV10", "program": "The DFT code for the forces and phonopy 4.13 for the interpolation, with our own scripts for the force constants and sums", "known_error": "In our tests of r²SCAN on magnetic insulators, mostly with a U, the highest optical frequency at Γ, without any longitudinal shift, was typically 1% from the measured one and at worst 35% (17 crystals), and the entropy, which lacks the spins' part, up to 22% too low (4)."}, "notes": ["The force constants are from frozen waves at 6 distinct wavevectors, on a superlattice that is at least 14 Å across.", "The sums over the modes are given whether or not the crystal survives to each temperature, and leave out anharmonicity, thermal expansion and the spins' part.", "An instability between the calculated wavevectors could be missed, as could a weak one to a uniform strain.", "The Debye temperature is that of a Debye spectrum with the same mean frequency, and can lie far from the usual one, which rests on the sound waves.", "The dispersion's lines are in the reciprocal axes of the conventional cell, and run from Γ up to the wave that doubles the primitive cell. A point with * is interpolated, which is least sure for the lowest branches, and can make a real mode imaginary. Without the LO–TO splitting, its longitudinal modes may be too low at ζ = 0, and any interpolated point is less sure.", "Wavevectors q are in the reciprocal axes of the conventional cell.", "The remaining notes are on the crystal's structure and ground state.", "Without a U, the gap in r²SCAN+rVV10 of a compound with moments on an open d shell can be several times too narrow.", "r²SCAN+rVV10 can choose the wrong magnetic order, or give one to a crystal that really has none."], "caution": "Some of these results are doubtful; see the notes after them.", "structure": {"cell": {"a": 13.448, "b": 10.898, "c": 7.103, "beta": 109.99}, "sites": [["V", "8f", 0.1254, 0.2486, 0.3754], ["Se", "8f", 0.0182, 0.3542, 0.0296], ["Se", "8f", 0.0331, 0.1429, 0.0436], ["Se", "8f", 0.2202, 0.2096, 0.7511], ["Se", "8f", 0.2477, 0.0648, 0.5379]], "relaxed_in": "r²SCAN+rVV10", "starting_structure": "a guess, made by putting other elements into another crystal's structure, and relaxing or resizing it with learned potentials"}, "values": {"has_imaginary_modes": false, "highest_frequency_cm-1": 343, "optical_frequencies_at_gamma_cm-1": [32, 53, 55, 58, 58, 61, 68, 84, 87, 92, 97, 100, 105, 110, 111, 114, 116, 117, 118, 124, 124, 126, 130, 130, 131, 134, 135, 136, 137, 138, 145, 148, 157, 157, 160, 168, 168, 246, 272, 272, 276, 277, 281, 282, 286, 287, 292, 307, 312, 313, 322, 322, 323, 325, 327, 330, 343], "frequencies_at_zone_boundary_cm-1": {"q = (1, 0, 0)": [14, 27, 32, 42, 43, 50, 54, 54, 58, 72, 82, 93, 99, 99, 101, 106, 109, 114, 114, 116, 118, 118, 121, 124, 125, 128, 128, 130, 134, 134, 136, 136, 138, 145, 146, 156, 157, 160, 169, 169, 246, 272, 274, 276, 277, 280, 281, 284, 286, 292, 308, 312, 316, 319, 320, 321, 326, 328, 331, 343], "q = (1/2, 1/2, 1/2)": [19, 32, 33, 46, 51, 53, 55, 60, 61, 68, 82, 91, 94, 99, 102, 105, 110, 112, 112, 115, 117, 119, 120, 122, 124, 128, 131, 132, 132, 134, 135, 136, 138, 145, 147, 156, 157, 157, 166, 169, 246, 271, 272, 277, 279, 280, 282, 286, 286, 292, 308, 312, 314, 316, 320, 326, 326, 328, 330, 343], "q = (1/2, 1/2, 0)": [25, 28, 34, 35, 45, 47, 57, 59, 73, 73, 79, 79, 88, 89, 106, 108, 111, 113, 117, 118, 120, 121, 122, 124, 127, 127, 129, 129, 130, 132, 134, 136, 140, 141, 154, 156, 160, 161, 165, 166, 254, 255, 277, 278, 281, 282, 284, 285, 288, 289, 311, 311, 318, 318, 321, 322, 324, 324, 338, 339], "q = (0, 0, 1/2)": [31, 31, 36, 36, 43, 43, 57, 57, 72, 72, 81, 81, 90, 90, 105, 105, 111, 111, 117, 117, 120, 120, 121, 121, 126, 126, 130, 130, 132, 132, 134, 134, 142, 142, 154, 154, 161, 161, 164, 164, 253, 253, 278, 278, 282, 282, 285, 285, 288, 288, 311, 311, 314, 314, 323, 323, 325, 325, 339, 339], "q = (1, 0, 1/2)": [35, 35, 39, 39, 44, 44, 61, 61, 73, 73, 81, 81, 89, 89, 108, 108, 110, 110, 118, 118, 120, 120, 122, 122, 124, 124, 129, 129, 132, 132, 134, 134, 140, 140, 153, 153, 160, 160, 165, 165, 254, 254, 277, 277, 282, 282, 285, 285, 286, 286, 310, 310, 314, 314, 322, 322, 325, 325, 339, 339]}, "dispersion_cm-1": {"(ζ, 0, 0)": {"ζ = 0": [0, 0, 0, 32, 53, 55, 58, 58, 61, 68, 84, 87, 92, 97, 100, 105, 110, 111, 113, 116, 117, 118, 124, 124, 126, 130, 130, 131, 134, 135, 136, 137, 138, 145, 148, 157, 157, 160, 167, 168, 246, 272, 272, 276, 277, 281, 282, 286, 287, 292, 307, 312, 313, 322, 322, 323, 325, 327, 330, 343], "ζ = 1/2*": [16, 22, 30, 41, 43, 49, 57, 59, 68, 77, 79, 80, 89, 89, 106, 108, 110, 114, 116, 118, 121, 121, 123, 125, 125, 127, 127, 131, 131, 132, 134, 136, 141, 141, 154, 156, 160, 161, 165, 166, 254, 255, 276, 276, 280, 283, 284, 285, 288, 288, 310, 311, 314, 321, 321, 322, 323, 326, 338, 339], "ζ = 1": [14, 27, 32, 42, 43, 50, 54, 54, 58, 72, 82, 93, 99, 99, 101, 106, 109, 114, 114, 116, 118, 118, 121, 124, 125, 128, 128, 130, 134, 134, 136, 136, 138, 145, 146, 156, 157, 160, 169, 169, 246, 272, 274, 276, 277, 280, 281, 284, 286, 292, 308, 312, 316, 319, 320, 321, 326, 328, 331, 343]}, "(0, ζ, 0)": {"ζ = 0": [0, 0, 0, 32, 53, 55, 58, 58, 61, 68, 84, 87, 92, 97, 100, 105, 110, 111, 113, 116, 117, 118, 124, 124, 126, 130, 130, 131, 134, 135, 136, 137, 138, 145, 148, 157, 157, 160, 167, 168, 246, 272, 272, 276, 277, 281, 282, 286, 287, 292, 307, 312, 313, 322, 322, 323, 325, 327, 330, 343], "ζ = 1/2*": [9, 19, 34, 35, 49, 54, 56, 58, 61, 65, 83, 92, 96, 98, 100, 105, 110, 111, 113, 116, 118, 118, 122, 124, 127, 128, 129, 130, 134, 135, 136, 137, 138, 146, 146, 157, 157, 160, 168, 169, 246, 273, 273, 277, 279, 279, 282, 284, 286, 292, 308, 313, 316, 319, 320, 323, 324, 329, 329, 343], "ζ = 1": [14, 27, 32, 42, 43, 50, 54, 54, 58, 72, 82, 93, 99, 99, 101, 106, 109, 114, 114, 116, 118, 118, 121, 124, 125, 128, 128, 130, 134, 134, 136, 136, 138, 145, 146, 156, 157, 160, 169, 169, 246, 272, 274, 276, 277, 280, 281, 284, 286, 292, 308, 312, 316, 319, 320, 321, 326, 328, 331, 343]}, "(0, 0, ζ)": {"ζ = 0": [0, 0, 0, 32, 53, 55, 58, 58, 61, 68, 84, 87, 92, 97, 100, 105, 110, 111, 113, 116, 117, 118, 124, 124, 126, 130, 130, 131, 134, 135, 136, 137, 138, 145, 148, 157, 157, 160, 167, 168, 246, 272, 272, 276, 277, 281, 282, 286, 287, 292, 307, 312, 313, 322, 322, 323, 325, 327, 330, 343], "ζ = 1/4*": [15, 23, 32, 34, 45, 45, 50, 67, 71, 72, 78, 84, 86, 96, 103, 108, 108, 112, 113, 115, 118, 122, 123, 123, 127, 127, 129, 132, 132, 133, 136, 137, 138, 145, 151, 155, 157, 161, 166, 167, 248, 262, 277, 277, 280, 282, 283, 285, 286, 291, 309, 312, 312, 319, 322, 323, 325, 326, 334, 342], "ζ = 1/2": [31, 31, 36, 36, 43, 43, 57, 57, 72, 72, 81, 81, 90, 90, 105, 105, 111, 111, 117, 117, 120, 120, 121, 121, 126, 126, 130, 130, 132, 132, 134, 134, 142, 142, 154, 154, 161, 161, 164, 164, 253, 253, 278, 278, 282, 282, 285, 285, 288, 288, 311, 311, 314, 314, 323, 323, 325, 325, 339, 339]}}, "density_of_states": {"bin_width_cm-1": 20, "percent_of_modes": [1, 5, 6, 5, 6, 12, 19, 7, 5, 0, 0, 0, 2, 6, 9, 7, 9, 1]}, "mean_frequency_cm-1": 171, "mean_frequency_by_element_cm-1": {"V": 262, "Se": 148}, "debye_temperature_of_the_mean_frequency_K": 328, "widest_gap_cm-1": 77, "branch_groups": [{"branches": 40, "range_cm-1": [0, 169], "kinetic_energy_percent": {"Se": 96}}, {"branches": 10, "range_cm-1": [246, 293], "kinetic_energy_percent": {"V": 66, "Se": 34}}, {"branches": 10, "range_cm-1": [307, 343], "kinetic_energy_percent": {"Se": 63, "V": 37}}], "zero_point_energy_meV_per_atom": 31.8, "vibrational_free_energy_meV_per_atom": {"50 K": 31, "100 K": 26, "200 K": 4, "298 K": -28, "600 K": -168, "1000 K": -414}, "vibrational_entropy_J_per_K_mol_atoms": {"50 K": 5.3, "100 K": 13.7, "200 K": 26.7, "298 K": 35.7, "600 K": 52.4, "1000 K": 65.0}, "isochoric_heat_capacity_J_per_K_mol_atoms": {"50 K": 8.4, "100 K": 15.7, "200 K": 21.5, "298 K": 23.2, "600 K": 24.5, "1000 K": 24.8}, "isochoric_specific_heat_at_298_K_J_per_g_K": 0.316, "mean_on_site_force_constant_N_per_m": {"V": 226, "Se": 138}, "rms_displacement_along_one_axis_at_298_K_Å": {"V": 0.115, "Se": 0.135}, "rms_displacement_along_one_axis_at_0_K_Å": {"V": 0.043, "Se": 0.047}, "rms_displacement_by_axis_at_298_K_Å": {"V": {"a": 0.11, "b": 0.117, "c": 0.116}, "Se": {"a": 0.129, "b": 0.139, "c": 0.139}}}, "ground_state": {"method": "r²SCAN+rVV10", "program": "dft", "energy_above_hull_meV_per_atom": 5, "magnetic_order": "antiferromagnetic"}, "notes_on_the_results": {"notes": ["No Born charges could be had, so the LO–TO splitting is left out near Γ, and the top of each band of modes may be too low. So may the highest frequency, and any gap between the bands may be too wide or not be real.", "The zone's boundary is listed only where a wave doubles the cell. The softest mode there has 86% of its kinetic energy on Se and 14% on V. Se moves furthest.", "The forces are those of its calculated antiferromagnetic order at 0 K."]}, "run_times": {"this_property": ["r²SCAN+rVV10 single point, 139 runs (spin-polarised): from 81 s (40 atoms, 64 k-points) to 6.5 min (80 atoms, 32 k-points) on 16 vCPUs (AMD EPYC), summing to 9.4 h.", "PBEsol+U single point, 3 runs (40 atoms, spin-polarised): from 12 s (12 k-points) to 34 s (48 k-points) on 16 vCPUs (AMD EPYC), summing to 61 s.", "PBEsol+U search for the lowest filling of the orbitals (40 atoms, 4 k-points, spin-polarised, light settings): 70 s on 4 vCPUs (AMD EPYC).", "PBEsol+U relaxation, 2 runs (40 atoms, spin-polarised): 51 s (54 k-points, 2 steps) and 66 s (24 k-points, 8 steps) on 16 vCPUs (AMD EPYC).", "PBEsol+U single point with band energies, 2 runs (40 atoms, 54 k-points, spin-polarised): 64 s (bands at 14 k-points) and 80 s (bands at 47 k-points) on 16 vCPUs (AMD EPYC).", "PBEsol+U DFPT permittivity and Born charges with their ground state (40 atoms, 54 k-points, spin-polarised): 2.3 h on 32 vCPUs (Intel Xeon).", "phonopy, phonon spectrum and thermal properties from given force constants (20 atoms): 2 s on 4 vCPUs (AMD EPYC).", "phonopy, phonon density of states from given force constants (20 atoms): 1 s on 4 vCPUs (AMD EPYC).", "phonopy, phonon dispersion from given force constants (20 atoms): 1 s on 4 vCPUs (AMD EPYC).", "Together these used 228 vCPU-hours."]}}